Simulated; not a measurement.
{"material": "P6₃/mmc Li₃As(0001) on F-43m ZnS(110)", "family": "junctions of semiconductors and insulators", "design": {"substrate": "ZnS", "film": "Li3As", "fit": 1}, "method": "One abrupt interface between two stoichiometric slabs in vacuum, at 0 K, with the film strained to the substrate. Indices are on the axes of each space group's standard setting. Each crystal was relaxed beforehand in r²SCAN+rVV10 in VASP. The learned potential PET-MAD ranked its faces and endings, and with D3 chose the arrangement, and but for magnetic metals and some other magnets set the film's thinning and inner displacements and each slab's far face, which DFT holds as they are. r²SCAN+rVV10 in our DFT code (PAW, 480 eV, dipole correction) relaxed up to 6 Å on each side of the interface, and the same atoms of each slab alone, for up to three pairs of endings. The values are those of the pair with the highest work of separation less the cost of its two cuts, which is the potential's less what the bare slabs gain in DFT. Band edges are those of the unstrained bulk crystals in HSE06, plus any spin–orbit shift from r²SCAN in VASP, lined up by the atoms' potentials in each slab's middle, and followed to the interface along any field there.", "check_against_measurements": {"summary": "The valence offsets were compared with published measurements on 103 pairs, whatever face was measured, and the conduction offsets on 40, many of them derived from measured gaps. They were 0.91 and 0.93 eV off (root mean square). Half of the valence offsets were within 0.38 eV, but 19 missed by over 1 eV, and the worst by 3.9 eV. Sorted afterwards, those with a face that is said to be made neutral by a partly filled plane, or with a warning of a field, did no better than predicting no change, and those with a gap of over 6 eV were about 1.2 eV off. The work and the dipole are unchecked. About a fifth of the library was added after this comparison: most of its magnets, ordered alloys and semimetals, every crystal of over 24 atoms, and those with Pr, Nd or a noble gas.", "properties": {"valence offset": {"bar": "missed, with a mean error in a change of 0.92 eV, against a bar of 0.35 and 1.76 for predicting no change", "least_change_taken_as_resolved": "0.95 eV"}, "conduction offset": {"bar": "missed, with a mean error in a change of 0.70 eV, against a bar of 0.35 and 1.42 for predicting no change", "least_change_taken_as_resolved": "0.95 eV"}}}, "known_limit": "Our DFT code often warns that a k-mesh, which is shifted off Γ, lacks the crystal's symmetry. For 107 bulk crystals with that warning, the HSE06 gaps were within 0.1 eV of VASP's. Its effect on the slabs is untested.", "warnings": ["Nothing tests how far the two crystals would react in time, or whether this interface could be grown. Other faces, endings or oxygen contents can give very different values."], "substrate": {"formula": "ZnS", "space_group": "F-43m", "lattice_lengths_A": [5.37, 5.37, 5.37], "face": "(110)", "cells_in_the_ending": 1, "outer_planes_before_relaxing": "ZnS, ZnS at 1.9 Å", "on_the_relaxed_bare_face": "each element's outermost atom lies at a depth of 0.0 Å for S and 0.6 Å for Zn", "hse06_gap_eV": 3.4, "r2scan_rvv10_gap_without_spin_orbit_coupling_eV": 2.7, "spin_orbit_coupling_included": true, "bare_ionisation_energy_eV": 6.79, "bare_electron_affinity_eV": 3.39}, "film": {"formula": "Li3As", "space_group": "P6_3/mmc", "lattice_lengths_A": [4.345, 4.345, 7.748], "face": "(0001)", "cells_in_the_ending": 1, "outer_planes_before_relaxing": "Li, LiAs at 1.3 Å, Li at 2.6 Å", "on_the_relaxed_bare_face": "each element's outermost atom lies at a depth of 0.0 Å for Li and 1.1 Å for As", "note": "The lattice lengths are the unstrained crystal's, and the bare levels the strained film's.", "hse06_gap_eV": 1.08, "r2scan_rvv10_gap_without_spin_orbit_coupling_eV": 0.99, "spin_orbit_coupling_included": true, "bare_ionisation_energy_eV": 3.25, "bare_electron_affinity_eV": 2.16}, "fit": "5 cells of Li₃As(0001) on 4 of ZnS(110), with [1-100] along [1-10], in 81.6 Å² and 200 atoms; the film is strained by +0.9% and −1.1% in the plane and +0.2% along its normal", "values": {"valence_offset_eV": 1.81, "conduction_offset_eV": -0.52, "work_of_separation_J_per_m2": 0.6, "shortest_distance_across_A": 2.24, "interface_dipole_eV": -1.74, "alignment": "straddling (type I), with the lower conduction edge in Li₃As and the higher valence edge in Li₃As"}, "standard_errors": {}, "definitions": {"valence_offset_eV": "The film's valence edge less the substrate's.", "conduction_offset_eV": "The film's conduction edge less the substrate's.", "work_of_separation_J_per_m2": "The energy to part the interface into two relaxed slabs, with the film still strained.", "shortest_distance_across_A": "The shortest distance between an atom of the substrate and one of the film.", "interface_dipole_eV": "How far joining raises the film's levels against the substrate's, from where a common vacuum level puts them."}, "search": ["the learned potential PET-MAD, with D3's dispersion, relaxed 32 placings, and has a work of separation of 0.74 J/m² for this one", "ZnS ends, before relaxing and in one cell of its face, in ZnS, ZnS at 1.9 Å", "Li₃As ends, before relaxing and in one cell of its face, in Li, LiAs at 1.3 Å, Li at 2.6 Å"], "other_endings": [], "bonding": "shortest distance across 2.24 Å (Li–S, the film's atom first); contacts within 1.17 times their covalent radii and 0.7 Å of both atoms' shortest: Li–S 7.4 per nm² at 2.24–2.69 Å, As–Zn 2.5 per nm² at 2.50–2.54 Å, Li–Zn 3.7 per nm² at 2.84–2.91 Å", "structure": {"cell_A": [[-7.595, 0.0, 0.0], [-3.798, -10.741, 0.0], [0.0, 0.0, 56.0]], "symbols": "Zn S Zn S Zn S Zn S Zn S Zn S Zn S Zn S Zn S Zn S Zn S Zn S Zn S Zn S Zn S Zn S Zn S Zn S Zn S Zn S Zn S Zn S Zn S Zn S Zn S Zn S Zn S Zn S Zn S Zn S Zn S Zn S Zn S Zn S Zn S Zn S Zn S Zn S Zn S Zn S Li Li As Li Li Li As Li Li Li As Li Li Li As Li Li Li As Li Li Li As Li Li Li As Li Li Li As Li Li Li As Li Li Li As Li Li Li As Li Li Li As Li Li Li As Li Li Li As Li Li Li As Li Li Li As Li Li Li As Li Li Li As Li Li Li As Li Li Li As Li Li Li As Li Li Li As Li Li Li As Li Li Li As Li Li Li As Li Li Li As Li Li Li As Li Li Li As Li Li Li As Li Li Li As Li", "substrate_atoms": 80, "positions_from_the_learned_potential_A": [[-5.7, -2.3, 8.17], [-3.8, -1.25, 7.61], [-7.59, -5.37, 9.55], [-5.7, -4.03, 9.65], [-5.7, -2.67, 11.56], [-7.59, -1.32, 11.51], [-3.8, -0.0, 13.43], [-5.7, -4.03, 13.43], [-5.7, -2.69, 15.33], [-3.8, -1.34, 15.33], [-7.6, -5.37, 17.23], [-5.7, -4.03, 17.23], [-5.7, -2.69, 19.12], [-7.6, -1.34, 19.12], [-7.6, -5.43, 21.09], [-5.72, -4.05, 21.02], [-5.75, -2.71, 22.91], [-7.57, -1.3, 23.02], [-7.64, -5.26, 25.15], [-5.71, -3.94, 24.88], [-1.9, -2.3, 8.17], [-7.6, -1.25, 7.61], [-3.8, -5.37, 9.55], [-1.9, -4.03, 9.65], [-1.9, -2.67, 11.56], [-3.8, -1.32, 11.51], [-0.0, -0.0, 13.43], [-1.9, -4.03, 13.43], [-1.9, -2.69, 15.33], [-7.6, -1.34, 15.33], [-3.8, -5.37, 17.23], [-1.9, -4.03, 17.23], [-1.9, -2.69, 19.12], [-3.8, -1.34, 19.12], [-3.79, -5.34, 20.96], [-1.87, -4.03, 20.99], [-1.84, -2.65, 22.84], [-3.82, -1.39, 22.86], [-3.84, -5.04, 24.3], [-1.92, -3.99, 24.7], [-5.7, -7.67, 8.17], [-3.8, -6.62, 7.61], [-3.8, -0.0, 9.55], [-5.7, -9.4, 9.65], [-5.7, -8.05, 11.56], [-7.59, -6.69, 11.51], [-3.8, -5.37, 13.43], [-5.7, -9.4, 13.43], [-5.7, -8.06, 15.33], [-3.8, -6.71, 15.33], [-3.8, 0.0, 17.23], [-5.7, -9.4, 17.23], [-5.7, -8.06, 19.12], [-7.6, -6.71, 19.12], [-7.61, -10.73, 20.98], [-5.7, -9.4, 21.0], [-5.72, -8.0, 22.85], [-7.61, -6.67, 23.11], [-7.55, -10.37, 24.29], [-5.59, -9.41, 24.64], [-9.5, -7.67, 8.17], [-7.6, -6.62, 7.61], [-7.59, -0.0, 9.55], [-9.49, -9.4, 9.65], [-9.49, -8.05, 11.56], [-3.8, -6.69, 11.51], [-7.6, -5.37, 13.43], [-9.49, -9.4, 13.43], [-9.49, -8.06, 15.33], [-7.6, -6.71, 15.33], [0.0, 0.0, 17.23], [-9.49, -9.4, 17.23], [-9.49, -8.06, 19.12], [-3.8, -6.71, 19.12], [-7.59, -0.01, 21.06], [-9.49, -9.38, 21.04], [-9.48, -8.07, 22.96], [-3.79, -6.73, 22.84], [-7.62, -0.16, 25.14], [-9.5, -9.41, 24.88], [-7.55, -0.92, 48.39], [-10.07, -9.52, 47.13], [-4.99, -9.52, 47.25], [-7.55, -0.92, 45.9], [-5.02, -9.52, 44.64], [-10.09, -9.52, 43.36], [-7.57, -0.92, 43.36], [-5.02, -9.52, 42.07], [-7.55, -0.92, 40.77], [-10.08, -9.51, 39.48], [-5.0, -9.52, 39.48], [-7.55, -0.92, 38.2], [-5.02, -9.52, 36.89], [-10.09, -9.52, 35.6], [-7.57, -0.92, 35.6], [-5.02, -9.52, 34.31], [-7.55, -0.92, 33.01], [-10.08, -9.51, 31.72], [-5.0, -9.52, 31.72], [-7.58, -0.97, 30.41], [-4.92, -9.48, 29.18], [-10.15, -9.43, 27.45], [-7.62, -0.92, 27.53], [-5.42, -9.15, 26.84], [-3.75, -3.07, 48.39], [-2.47, -0.92, 47.13], [-4.99, -0.92, 47.25], [-3.76, -3.07, 45.9], [-5.02, -0.92, 44.64], [-2.5, -0.92, 43.36], [-3.77, -3.07, 43.36], [-5.02, -0.92, 42.07], [-3.76, -3.07, 40.77], [-2.48, -0.92, 39.48], [-5.0, -0.92, 39.48], [-3.76, -3.07, 38.2], [-5.02, -0.92, 36.89], [-2.5, -0.92, 35.6], [-3.77, -3.07, 35.6], [-5.02, -0.92, 34.31], [-3.76, -3.07, 33.01], [-2.48, -0.92, 31.72], [-5.0, -0.92, 31.72], [-3.76, -3.0, 30.52], [-5.04, -0.93, 29.17], [-2.53, -0.86, 28.18], [-3.8, -3.0, 28.03], [-4.93, -0.9, 26.71], [-3.75, -7.37, 48.39], [-2.47, -5.22, 47.13], [-4.99, -5.22, 47.25], [-3.76, -7.37, 45.9], [-5.02, -5.22, 44.64], [-2.5, -5.22, 43.36], [-3.77, -7.37, 43.36], [-5.02, -5.22, 42.07], [-3.76, -7.37, 40.77], [-2.48, -5.22, 39.48], [-5.0, -5.22, 39.48], [-3.76, -7.37, 38.2], [-5.02, -5.22, 36.89], [-2.5, -5.22, 35.6], [-3.77, -7.37, 35.6], [-5.02, -5.22, 34.31], [-3.76, -7.37, 33.01], [-2.48, -5.22, 31.72], [-5.0, -5.22, 31.72], [-3.79, -7.35, 30.49], [-4.74, -5.11, 29.17], [-2.6, -5.22, 27.36], [-3.9, -7.34, 27.95], [-5.32, -5.6, 26.71], [-7.55, -5.22, 48.39], [-6.27, -3.07, 47.13], [-1.19, -3.07, 47.25], [-7.55, -5.22, 45.9], [-1.22, -3.07, 44.64], [-6.3, -3.07, 43.36], [-7.57, -5.22, 43.36], [-1.23, -3.07, 42.07], [-7.55, -5.22, 40.77], [-6.28, -3.07, 39.48], [-1.2, -3.07, 39.48], [-7.55, -5.22, 38.2], [-1.22, -3.07, 36.89], [-6.3, -3.07, 35.6], [-7.57, -5.22, 35.6], [-1.23, -3.07, 34.31], [-7.55, -5.22, 33.01], [-6.28, -3.07, 31.72], [-1.2, -3.07, 31.72], [-7.53, -5.27, 30.41], [-1.36, -3.3, 29.04], [-6.3, -3.18, 27.31], [-7.69, -5.4, 27.68], [-1.72, -2.67, 26.55], [-7.55, -9.52, 48.39], [-6.27, -7.37, 47.13], [-8.79, -7.37, 47.25], [-7.55, -9.52, 45.9], [-8.82, -7.37, 44.64], [-6.3, -7.37, 43.36], [-7.57, -9.51, 43.36], [-8.82, -7.37, 42.07], [-7.55, -9.52, 40.77], [-6.28, -7.37, 39.48], [-8.8, -7.37, 39.48], [-7.55, -9.52, 38.2], [-8.82, -7.37, 36.89], [-6.3, -7.37, 35.6], [-7.57, -9.51, 35.6], [-8.82, -7.37, 34.31], [-7.55, -9.52, 33.01], [-6.28, -7.37, 31.72], [-8.8, -7.37, 31.72], [-7.58, -9.51, 30.54], [-9.06, -7.42, 29.03], [-6.4, -7.38, 28.46], [-7.63, -9.55, 28.11], [-8.37, -7.8, 26.41]], "relaxed_positions_A": [[-5.7, -2.3, 8.17], [-3.8, -1.25, 7.61], [-7.59, -5.37, 9.55], [-5.7, -4.03, 9.65], [-5.7, -2.67, 11.56], [-7.59, -1.32, 11.51], [-3.8, 0.0, 13.43], [-5.7, -4.03, 13.43], [-5.7, -2.69, 15.33], [-3.8, -1.34, 15.33], [-7.6, -5.37, 17.23], [-5.7, -4.03, 17.23], [-5.7, -2.69, 19.12], [-7.6, -1.34, 19.12], [-7.6, -5.42, 21.1], [-5.71, -4.05, 21.01], [-5.76, -2.7, 22.91], [-7.57, -1.3, 23.01], [-7.64, -5.24, 25.15], [-5.71, -3.95, 24.87], [-1.9, -2.3, 8.17], [-7.6, -1.25, 7.61], [-3.8, -5.37, 9.55], [-1.9, -4.03, 9.65], [-1.9, -2.67, 11.56], [-3.8, -1.32, 11.51], [0.0, 0.0, 13.43], [-1.9, -4.03, 13.43], [-1.9, -2.69, 15.33], [-7.6, -1.34, 15.33], [-3.8, -5.37, 17.23], [-1.9, -4.03, 17.23], [-1.9, -2.69, 19.12], [-3.8, -1.34, 19.12], [-3.79, -5.34, 20.97], [-1.88, -4.03, 20.99], [-1.84, -2.64, 22.84], [-3.81, -1.39, 22.86], [-3.84, -5.04, 24.29], [-1.92, -4.0, 24.69], [-5.7, -7.67, 8.17], [-3.8, -6.62, 7.61], [-3.8, -0.0, 9.55], [-5.7, -9.4, 9.65], [-5.7, -8.05, 11.56], [-7.59, -6.69, 11.51], [-3.8, -5.37, 13.43], [-5.7, -9.4, 13.43], [-5.7, -8.06, 15.33], [-3.8, -6.71, 15.33], [-3.8, 0.0, 17.23], [-5.7, -9.4, 17.23], [-5.7, -8.06, 19.12], [-7.6, -6.71, 19.12], [-7.61, -10.73, 20.99], [-5.7, -9.41, 20.99], [-5.73, -8.0, 22.85], [-7.61, -6.67, 23.08], [-7.56, -10.38, 24.31], [-5.6, -9.41, 24.63], [-9.5, -7.67, 8.17], [-7.6, -6.62, 7.61], [-7.59, -0.0, 9.55], [-9.49, -9.4, 9.65], [-9.49, -8.05, 11.56], [-3.8, -6.69, 11.51], [-7.6, -5.37, 13.43], [-9.49, -9.4, 13.43], [-9.49, -8.06, 15.33], [-7.6, -6.71, 15.33], [0.0, 0.0, 17.23], [-9.49, -9.4, 17.23], [-9.49, -8.06, 19.12], [-3.8, -6.71, 19.12], [-7.59, -0.0, 21.07], [-9.49, -9.39, 21.03], [-9.48, -8.07, 22.96], [-3.79, -6.74, 22.83], [-7.61, -0.15, 25.14], [-9.5, -9.39, 24.87], [-7.55, -0.93, 48.46], [-10.07, -9.53, 47.19], [-5.0, -9.53, 47.31], [-7.56, -0.93, 45.97], [-5.03, -9.52, 44.71], [-10.1, -9.53, 43.43], [-7.58, -0.93, 43.43], [-5.03, -9.53, 42.14], [-7.56, -0.93, 40.83], [-10.08, -9.52, 39.55], [-5.01, -9.53, 39.55], [-7.56, -0.93, 38.26], [-5.03, -9.52, 36.95], [-10.1, -9.53, 35.67], [-7.58, -0.93, 35.67], [-5.03, -9.53, 34.38], [-7.56, -0.93, 33.07], [-10.08, -9.52, 31.79], [-5.01, -9.53, 31.79], [-7.58, -0.99, 30.47], [-4.92, -9.48, 29.23], [-10.16, -9.43, 27.48], [-7.61, -0.92, 27.52], [-5.41, -9.15, 26.85], [-3.76, -3.08, 48.46], [-2.48, -0.93, 47.19], [-5.0, -0.93, 47.31], [-3.76, -3.08, 45.97], [-5.03, -0.93, 44.71], [-2.5, -0.93, 43.43], [-3.78, -3.08, 43.43], [-5.03, -0.93, 42.14], [-3.76, -3.08, 40.83], [-2.49, -0.93, 39.55], [-5.01, -0.93, 39.55], [-3.76, -3.08, 38.26], [-5.03, -0.93, 36.95], [-2.5, -0.93, 35.67], [-3.78, -3.08, 35.67], [-5.03, -0.93, 34.38], [-3.76, -3.08, 33.07], [-2.49, -0.93, 31.79], [-5.01, -0.93, 31.79], [-3.76, -3.0, 30.56], [-5.03, -0.93, 29.22], [-2.52, -0.87, 28.2], [-3.8, -3.0, 28.05], [-4.92, -0.92, 26.75], [-3.76, -7.38, 48.46], [-2.48, -5.23, 47.19], [-5.0, -5.23, 47.31], [-3.76, -7.38, 45.97], [-5.03, -5.23, 44.71], [-2.5, -5.23, 43.43], [-3.78, -7.38, 43.43], [-5.03, -5.23, 42.14], [-3.76, -7.38, 40.83], [-2.49, -5.23, 39.55], [-5.01, -5.23, 39.55], [-3.76, -7.38, 38.26], [-5.03, -5.23, 36.95], [-2.5, -5.23, 35.67], [-3.78, -7.38, 35.67], [-5.03, -5.23, 34.38], [-3.76, -7.38, 33.07], [-2.49, -5.23, 31.79], [-5.01, -5.23, 31.79], [-3.8, -7.34, 30.54], [-4.76, -5.11, 29.21], [-2.6, -5.23, 27.4], [-3.9, -7.33, 27.99], [-5.3, -5.61, 26.73], [-7.55, -5.23, 48.46], [-6.27, -3.08, 47.19], [-1.2, -3.08, 47.31], [-7.56, -5.23, 45.97], [-1.23, -3.08, 44.71], [-6.3, -3.08, 43.43], [-7.58, -5.23, 43.43], [-1.23, -3.08, 42.14], [-7.56, -5.23, 40.83], [-6.29, -3.08, 39.55], [-1.21, -3.08, 39.55], [-7.56, -5.23, 38.26], [-1.23, -3.08, 36.95], [-6.3, -3.08, 35.67], [-7.58, -5.23, 35.67], [-1.23, -3.08, 34.38], [-7.56, -5.23, 33.07], [-6.29, -3.08, 31.79], [-1.21, -3.08, 31.79], [-7.54, -5.28, 30.47], [-1.37, -3.3, 29.08], [-6.3, -3.18, 27.32], [-7.68, -5.4, 27.69], [-1.72, -2.67, 26.54], [-7.55, -9.53, 48.46], [-6.27, -7.38, 47.19], [-8.8, -7.38, 47.31], [-7.56, -9.53, 45.97], [-8.83, -7.38, 44.71], [-6.3, -7.38, 43.43], [-7.58, -9.52, 43.43], [-8.83, -7.38, 42.14], [-7.56, -9.53, 40.83], [-6.29, -7.38, 39.55], [-8.81, -7.38, 39.55], [-7.56, -9.52, 38.26], [-8.83, -7.38, 36.95], [-6.3, -7.38, 35.67], [-7.58, -9.52, 35.67], [-8.83, -7.38, 34.38], [-7.56, -9.53, 33.07], [-6.29, -7.38, 31.79], [-8.81, -7.38, 31.79], [-7.59, -9.52, 30.58], [-9.06, -7.42, 29.07], [-6.4, -7.39, 28.5], [-7.63, -9.56, 28.12], [-8.35, -7.8, 26.42]], "largest_force_eV_per_A": 0.045}, "run_times": ["structure search with the learned potential PET-MAD and D3 (200 atoms): 305 s on 16 vCPUs (AMD EPYC).", "r²SCAN+rVV10 potentials and edges of a bulk crystal in our DFT code, 2 runs (2 to 8 atoms): 4 s each on 16 vCPUs (AMD EPYC).", "HSE06 band edges of a bulk crystal in our DFT code, 2 runs (2 to 8 atoms): 6 to 9 s each on 16 vCPUs (AMD EPYC, Intel Xeon).", "r²SCAN+rVV10 relaxation of a slab in our DFT code, 3 runs (80 to 200 atoms): 34 to 273 s each on 16 vCPUs (Intel Xeon).", "r²SCAN+rVV10 single point of a slab in our DFT code, 3 runs (80 to 200 atoms): 42 to 398 s each on 16 vCPUs (Intel Xeon)."]}